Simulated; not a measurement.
{"formula": "BaCuH3", "space_group": "Cmc2_1", "property": "effective masses", "method": {"name": "r²SCAN without spin–orbit coupling or phonons, as the bare bands' conductivity masses, averaged over each edge's carriers at 300 K", "program": "The DFT code and BoltzTraP2 26.3.1", "known_error": "In our tests against HSE06 with spin–orbit coupling, r²SCAN's mean masses were 8% off for the electrons of 12 semiconductors and 13% off for the holes of nine, which were mostly too light."}, "notes": ["A carrier's mass is the harmonic mean over directions.", "The distance to the next band is the least at one k-point, among the states within 0.1 eV of the edge.", "Coordinates of k are in the reciprocal axes of the conventional cell.", "The remaining notes are on the crystal's structure and ground state.", "The gap in r²SCAN is typically 20 to 30% too narrow, by our tests."], "structure": {"cell": {"a": 5.19, "b": 11.319, "c": 4.832}, "sites": [["Ba", "4a", 0, 0.1392, 0], ["Cu", "4a", 0, 0.4338, 0.0381], ["H", "4a", 0, 0.4374, 0.3861], ["H", "8b", 0.2457, 0.1466, 0.4922]], "relaxed_in": "r²SCAN", "starting_structure": "a guess, made by putting other elements into another crystal's structure, and relaxing or resizing it with learned potentials"}, "values": {"electron_mass_mₑ": 1.2, "electron_masses_by_direction_mₑ": {"along b": 0.89, "along c": 1.3, "along a": 1.7}, "electron_density_of_states_mass_mₑ": 1.8, "effective_density_of_conduction_states_at_300_K_per_cm3": 6e+19, "conduction_bottom_at": "zone-boundary point k = (0, 1, 0)", "distance_to_the_next_conduction_band_eV": 0.08, "hole_mass_mₑ": 0.86, "hole_masses_by_direction_mₑ": {"along c": 0.74, "along a": 0.78, "along b": 1.2}, "hole_density_of_states_mass_mₑ": 1.4, "effective_density_of_valence_states_at_300_K_per_cm3": 4.2e+19, "valence_top_at": "zone-boundary point k = (0, 1, 0)", "distance_to_the_next_valence_band_eV": 0.15}, "ground_state": {"method": "r²SCAN", "program": "dft", "energy_above_hull_meV_per_atom": 0, "magnetic_order": "none"}, "run_times": {"this_property": ["r²SCAN single point with band energies, 2 runs (10 atoms, 64 k-points): 14 s (bands at 80 k-points) and 16 s (bands at 102 k-points) on 4 vCPUs (AMD EPYC).", "r²SCAN single point with band energies, 4 runs (10 atoms, 64 k-points): from 11 s (bands at 291 k-points) to 13 s (bands at 320 k-points) on 16 vCPUs (AMD EPYC), summing to 47 s.", "BoltzTraP2, band interpolation and Boltzmann transport (10 atoms, 4 bands, 687 irreducible k-points): 35 s on 4 vCPUs (AMD EPYC).", "Together these used 17 vCPU-minutes."]}}